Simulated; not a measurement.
{"material": "I-42d CuBSe₂(103) on I-42m Cu₂ZnGeS₄(103)", "family": "junctions of semiconductors and insulators", "design": {"substrate": "Cu2ZnGeS4", "film": "CuBSe2", "fit": 1}, "method": "One abrupt interface between two stoichiometric slabs in vacuum, at 0 K, with the film strained to the substrate. Indices are on the axes of each space group's standard setting. Each crystal was relaxed beforehand in r²SCAN+rVV10 in VASP. The learned potential PET-MAD ranked its faces and endings, and with D3 chose the arrangement, and but for magnetic metals and some other magnets set the film's thinning and inner displacements and each slab's far face, which DFT holds as they are. r²SCAN+rVV10 in our DFT code (PAW, 480 eV, dipole correction) relaxed up to 6 Å on each side of the interface, and the same atoms of each slab alone, for up to three pairs of endings. The values are those of the pair with the highest work of separation less the cost of its two cuts, which is the potential's less what the bare slabs gain in DFT. Band edges are those of the unstrained bulk crystals in HSE06, plus any spin–orbit shift from r²SCAN in VASP, lined up by the atoms' potentials in each slab's middle, and followed to the interface along any field there.", "check_against_measurements": {"summary": "The valence offsets were compared with published measurements on 103 pairs, whatever face was measured, and the conduction offsets on 40, many of them derived from measured gaps. They were 0.91 and 0.93 eV off (root mean square). Half of the valence offsets were within 0.38 eV, but 19 missed by over 1 eV, and the worst by 3.9 eV. Sorted afterwards, those with a face that is said to be made neutral by a partly filled plane, or with a warning of a field, did no better than predicting no change, and those with a gap of over 6 eV were about 1.2 eV off. The work and the dipole are unchecked. About a fifth of the library was added after this comparison: most of its magnets, ordered alloys and semimetals, every crystal of over 24 atoms, and those with Pr, Nd or a noble gas.", "properties": {"valence offset": {"bar": "missed, with a mean error in a change of 0.92 eV, against a bar of 0.35 and 1.76 for predicting no change", "least_change_taken_as_resolved": "0.95 eV"}, "conduction offset": {"bar": "missed, with a mean error in a change of 0.70 eV, against a bar of 0.35 and 1.42 for predicting no change", "least_change_taken_as_resolved": "0.95 eV"}}}, "known_limit": "Our DFT code often warns that a k-mesh, which is shifted off Γ, lacks the crystal's symmetry. For 107 bulk crystals with that warning, the HSE06 gaps were within 0.1 eV of VASP's. Its effect on the slabs is untested.", "warnings": ["Nothing tests how far the two crystals would react in time, or whether this interface could be grown. Other faces, endings or oxygen contents can give very different values."], "substrate": {"formula": "Cu2ZnGeS4", "space_group": "I-42m", "lattice_lengths_A": [5.262, 5.262, 10.58], "face": "(103)", "cells_in_the_ending": 1, "outer_planes_before_relaxing": "Cu, S at 0.4 Å, Zn at 0.7 Å, S at 1.1 Å", "on_the_relaxed_bare_face": "each element's outermost atom lies at a depth of 0.0 Å for S, 0.5 Å for Cu, 0.9 Å for Zn and 1.9 Å for Ge", "hse06_gap_eV": 1.66, "r2scan_rvv10_gap_without_spin_orbit_coupling_eV": 0.8, "spin_orbit_coupling_included": true, "bare_ionisation_energy_eV": 5.76, "bare_electron_affinity_eV": 4.1}, "film": {"formula": "CuBSe2", "space_group": "I-42d", "lattice_lengths_A": [5.273, 5.273, 9.643], "face": "(103)", "cells_in_the_ending": 1, "outer_planes_before_relaxing": "Se, B at 0.5 Å, Se at 0.8 Å, B at 1.2 Å", "on_the_relaxed_bare_face": "each element's outermost atom lies at a depth of 0.0 Å for Se, 1.1 Å for B and 1.8 Å for Cu", "note": "The lattice lengths are the unstrained crystal's, and the bare levels the strained film's.", "hse06_gap_eV": 2.34, "r2scan_rvv10_gap_without_spin_orbit_coupling_eV": 1.66, "spin_orbit_coupling_included": true, "bare_ionisation_energy_eV": 6.15, "bare_electron_affinity_eV": 3.81}, "fit": "1 cell of CuBSe₂(103) on 1 of Cu₂ZnGeS₄(103), with [010] along [010], in 50.0 Å² and 120 atoms; the film is strained by +2.6% and −0.2% in the plane and −0.5% along its normal", "values": {"valence_offset_eV": 0.41, "conduction_offset_eV": 1.09, "work_of_separation_J_per_m2": 1.32, "shortest_distance_across_A": 1.91, "interface_dipole_eV": 0.8, "alignment": "staggered (type II), with the lower conduction edge in Cu₂ZnGeS₄ and the higher valence edge in CuBSe₂"}, "standard_errors": {"valence_offset_eV": 0.03, "conduction_offset_eV": 0.03, "interface_dipole_eV": 0.39, "shortest_distance_across_A": 0.03}, "definitions": {"valence_offset_eV": "The film's valence edge less the substrate's.", "conduction_offset_eV": "The film's conduction edge less the substrate's.", "work_of_separation_J_per_m2": "The energy to part the interface into two relaxed slabs, with the film still strained.", "shortest_distance_across_A": "The shortest distance between an atom of the substrate and one of the film.", "interface_dipole_eV": "How far joining raises the film's levels against the substrate's, from where a common vacuum level puts them.", "standard_errors": "Rough allowances for tied endings, a field in a slab, charge in r²SCAN's bands or a semimetal's gap on the k-mesh. They aren't statistical, and leave out the method's own error."}, "search": ["the learned potential PET-MAD, with D3's dispersion, relaxed 128 placings of 4 pairs of endings, and has a work of separation of 1.33 J/m² for this one", "Cu₂ZnGeS₄ ends, before relaxing and in one cell of its face, in Cu, S at 0.4 Å, Zn at 0.7 Å, S at 1.1 Å", "CuBSe₂ ends, before relaxing and in one cell of its face, in Se, B at 0.5 Å, Se at 0.8 Å, B at 1.2 Å"], "other_endings": ["in the same DFT with Cu₂ZnGeS₄ ending in S, Ge at 0.4 Å, S at 0.8 Å, Cu at 1.1 Å and CuBSe₂ ending in Cu, Se at 0.3 Å, CuSe at 0.8 Å, B at 1.4 Å, which ranks 0.00 J/m² behind: valence offset +0.34 eV, conduction offset +1.02 eV, dipole +0.02 eV and work of separation 1.32 J/m², with a bare ionisation energy of 5.91 eV for Cu₂ZnGeS₄, a bare ionisation energy of 5.59 eV for CuBSe₂ and B–S nearest across (its joined cell's furthest atom, of S, moved 0.16 Å)", "in the same DFT with CuBSe₂ ending in Cu, Se at 0.3 Å, CuSe at 0.8 Å, B at 1.4 Å, which ranks 0.42 J/m² behind: valence offset −0.07 eV, conduction offset +0.61 eV, dipole −0.24 eV and work of separation 0.90 J/m², with a bare ionisation energy of 5.59 eV for CuBSe₂ and Cu–S nearest across (its joined cell's furthest atom, of Cu, moved 0.61 Å)", "another pair of endings ties with the first, in this ranking or in the potential's alone, so its values could have come first"], "bonding": "shortest distance across 1.91 Å (B–S, the film's atom first); contacts within 1.17 times their covalent radii and 0.7 Å of both atoms' shortest: B–S 4.0 per nm² at 1.91–1.95 Å, Se–Cu 6.0 per nm² at 2.38–2.39 Å, Se–Zn 2.0 per nm² at 2.46 Å", "structure": {"cell_A": [[5.262, 0.0, 0.0], [-2.631, 9.502, 0.0], [0.0, 0.0, 56.0]], "symbols": "S Ge S Cu S Zn S Cu S Ge S Cu S Zn S Cu S Ge S Cu S Zn S Cu S Ge S Cu S Zn S Cu S Ge S Cu S Zn S Cu S Ge S Cu S Zn S Cu S Ge S Cu S Zn S Cu S Ge S Cu S Zn S Cu Cu Se Cu Se B Se B Se Cu Se Cu Se B Se B Se Cu Se Cu Se B Se B Se Cu Se Cu Se B Se B Se Cu Se Cu Se B Se B Se Cu Se Cu Se B Se B Se Cu Se Cu Se B Se B Se", "substrate_atoms": 64, "positions_from_the_learned_potential_A": [[1.32, 7.01, 7.07], [2.19, 5.31, 8.0], [1.39, 3.36, 7.58], [2.31, 1.72, 8.71], [-1.47, 9.33, 8.48], [-0.07, 7.54, 8.85], [-1.3, 5.51, 9.28], [0.2, 3.74, 9.5], [4.06, 1.96, 10.01], [0.0, 0.08, 10.35], [1.33, 7.8, 10.77], [2.63, 5.96, 11.09], [1.29, 4.16, 11.48], [2.63, 2.27, 11.84], [1.27, 0.4, 12.2], [0.0, 8.12, 12.57], [-1.28, 6.27, 12.9], [0.0, 4.46, 13.3], [3.99, 2.66, 13.71], [0.0, 0.81, 14.04], [1.28, 8.52, 14.4], [2.63, 6.65, 14.77], [1.28, 4.78, 15.13], [2.63, 2.99, 15.5], [1.36, 1.14, 15.83], [0.0, 8.84, 16.23], [-1.28, 7.03, 16.64], [0.0, 5.18, 16.97], [3.91, 3.39, 17.33], [0.0, 1.52, 17.7], [1.28, 9.15, 18.06], [2.63, 7.36, 18.43], [1.36, 5.51, 18.76], [2.63, 3.7, 19.16], [1.36, 1.9, 19.57], [2.63, 0.05, 19.9], [-1.36, 7.77, 20.26], [0.0, 5.89, 20.63], [3.91, 4.02, 20.99], [0.0, 2.23, 21.36], [3.99, 0.38, 21.68], [2.63, 8.08, 22.09], [1.36, 6.27, 22.5], [2.63, 4.42, 22.82], [1.28, 2.63, 23.19], [2.63, 0.76, 23.56], [-1.36, 8.39, 23.92], [0.0, 6.6, 24.29], [-1.28, 4.75, 24.61], [-0.01, 2.93, 25.0], [3.96, 1.14, 25.45], [2.61, 8.8, 25.72], [1.27, 7.02, 26.16], [2.6, 5.09, 26.46], [1.27, 3.22, 26.82], [2.66, 1.46, 27.31], [-1.31, 9.12, 27.53], [-0.08, 7.3, 27.92], [-1.29, 5.48, 28.33], [-0.07, 3.58, 28.59], [3.89, 1.85, 29.2], [0.02, 0.04, 29.43], [1.22, 7.63, 29.87], [2.63, 5.87, 30.1], [2.68, 0.55, 48.59], [1.02, 2.02, 48.93], [2.27, 3.82, 48.04], [1.55, 6.02, 48.5], [2.46, 7.29, 47.4], [1.79, 9.18, 47.43], [0.26, 1.57, 47.11], [4.14, 3.12, 46.66], [0.33, 5.07, 46.6], [-1.34, 6.88, 46.08], [0.14, 8.74, 45.75], [1.52, 1.25, 45.48], [2.86, 2.82, 45.05], [1.77, 4.59, 44.71], [2.85, 6.36, 44.35], [1.53, 7.94, 43.92], [0.19, 0.43, 43.69], [3.93, 2.24, 43.35], [0.19, 4.06, 43.01], [-1.1, 6.06, 42.79], [0.22, 7.64, 42.32], [-0.85, 9.44, 41.98], [2.84, 1.73, 41.64], [1.54, 3.31, 41.18], [2.82, 5.31, 40.96], [1.3, 7.13, 40.62], [-2.44, 8.94, 40.28], [4.17, 1.44, 40.06], [0.22, 3.02, 39.59], [-0.85, 4.82, 39.25], [0.21, 6.61, 38.91], [-1.1, 8.19, 38.45], [2.82, 0.69, 38.23], [1.3, 2.51, 37.89], [2.82, 4.32, 37.55], [1.54, 6.33, 37.33], [2.85, 7.9, 36.86], [4.42, 0.2, 36.53], [0.21, 1.99, 36.19], [4.16, 3.55, 35.72], [0.18, 5.54, 35.53], [-1.33, 7.36, 35.16], [0.18, 9.18, 34.85], [1.54, 1.69, 34.62], [2.85, 3.25, 34.13], [1.78, 5.04, 33.83], [2.83, 6.81, 33.47], [1.5, 8.37, 33.03], [0.11, 0.88, 32.88], [3.94, 2.69, 32.44], [0.2, 4.52, 32.11], [-1.12, 6.5, 31.86], [0.17, 8.1, 31.44], [1.72, 0.4, 31.19], [2.81, 2.21, 30.72], [1.55, 3.76, 30.34]], "relaxed_positions_A": [[1.32, 7.01, 7.07], [2.19, 5.31, 8.0], [1.39, 3.36, 7.58], [2.31, 1.72, 8.71], [-1.47, 9.33, 8.48], [-0.07, 7.54, 8.85], [-1.3, 5.51, 9.28], [0.2, 3.74, 9.5], [4.06, 1.96, 10.01], [0.0, 0.08, 10.35], [1.33, 7.8, 10.77], [2.63, 5.96, 11.09], [1.29, 4.16, 11.48], [2.63, 2.27, 11.84], [1.27, 0.4, 12.2], [0.0, 8.12, 12.57], [-1.28, 6.27, 12.9], [0.0, 4.46, 13.3], [3.99, 2.66, 13.71], [0.0, 0.81, 14.04], [1.28, 8.52, 14.4], [2.63, 6.65, 14.77], [1.28, 4.78, 15.13], [2.63, 2.99, 15.5], [1.36, 1.14, 15.83], [0.0, 8.84, 16.23], [-1.28, 7.03, 16.64], [0.0, 5.18, 16.97], [3.91, 3.39, 17.33], [0.0, 1.52, 17.7], [1.28, 9.15, 18.06], [2.63, 7.36, 18.43], [1.36, 5.51, 18.76], [2.63, 3.7, 19.16], [1.36, 1.9, 19.57], [2.63, 0.05, 19.9], [-1.36, 7.77, 20.26], [0.0, 5.89, 20.63], [3.91, 4.02, 20.99], [0.0, 2.23, 21.36], [3.99, 0.38, 21.68], [2.63, 8.08, 22.09], [1.36, 6.27, 22.5], [2.63, 4.42, 22.82], [1.28, 2.63, 23.19], [2.63, 0.76, 23.56], [-1.36, 8.39, 23.92], [0.0, 6.6, 24.29], [-1.28, 4.75, 24.61], [-0.01, 2.93, 25.01], [3.95, 1.15, 25.45], [2.6, 8.81, 25.72], [1.27, 7.02, 26.15], [2.6, 5.1, 26.46], [1.26, 3.23, 26.83], [2.65, 1.48, 27.32], [-1.32, 9.14, 27.53], [-0.09, 7.31, 27.92], [-1.3, 5.48, 28.33], [-0.07, 3.6, 28.6], [3.89, 1.86, 29.2], [0.02, 0.05, 29.44], [1.22, 7.63, 29.87], [2.65, 5.89, 30.11], [2.68, 0.53, 48.61], [1.02, 2.0, 48.96], [2.27, 3.8, 48.06], [1.55, 6.0, 48.52], [2.46, 7.27, 47.43], [1.79, 9.16, 47.46], [0.26, 1.55, 47.14], [4.14, 3.1, 46.69], [0.33, 5.05, 46.63], [-1.34, 6.87, 46.1], [0.14, 8.72, 45.77], [1.51, 1.23, 45.5], [2.86, 2.8, 45.07], [1.76, 4.57, 44.74], [2.85, 6.34, 44.38], [1.52, 7.92, 43.94], [0.18, 0.41, 43.71], [3.93, 2.22, 43.37], [0.19, 4.04, 43.03], [-1.1, 6.04, 42.81], [0.22, 7.62, 42.35], [-0.85, 9.42, 42.01], [2.84, 1.71, 41.67], [1.53, 3.29, 41.21], [2.82, 5.29, 40.98], [1.3, 7.11, 40.64], [-2.44, 8.92, 40.3], [4.16, 1.42, 40.08], [0.22, 3.0, 39.62], [-0.85, 4.8, 39.28], [0.21, 6.59, 38.94], [-1.1, 8.17, 38.48], [2.82, 0.67, 38.25], [1.3, 2.49, 37.91], [2.82, 4.3, 37.57], [1.53, 6.31, 37.35], [2.85, 7.88, 36.89], [4.41, 0.18, 36.55], [0.21, 1.97, 36.21], [4.16, 3.53, 35.74], [0.18, 5.54, 35.54], [-1.33, 7.36, 35.18], [0.18, 9.18, 34.86], [1.53, 1.67, 34.64], [2.85, 3.24, 34.14], [1.78, 5.03, 33.85], [2.84, 6.8, 33.48], [1.5, 8.37, 33.04], [0.12, 0.88, 32.88], [3.94, 2.69, 32.45], [0.2, 4.52, 32.12], [-1.11, 6.5, 31.88], [0.17, 8.1, 31.45], [1.72, 0.4, 31.19], [2.81, 2.22, 30.72], [1.56, 3.78, 30.33]], "largest_force_eV_per_A": 0.018}, "run_times": ["structure search with the learned potential PET-MAD and D3 (120 atoms): 443 s on 16 vCPUs (AMD EPYC).", "r²SCAN+rVV10 potentials and edges of a bulk crystal in our DFT code, 2 runs (8 atoms): 7 to 9 s each on 16 vCPUs (AMD EPYC).", "HSE06 band edges of a bulk crystal in our DFT code, 2 runs (8 atoms): 15 to 18 s each on 16 vCPUs (AMD EPYC).", "r²SCAN+rVV10 relaxation of a slab in our DFT code, 7 runs (56 to 120 atoms): 55 to 267 s each on 16 vCPUs (AMD EPYC).", "r²SCAN+rVV10 single point of a slab in our DFT code, 7 runs (56 to 120 atoms): 24 to 133 s each on 16 vCPUs (AMD EPYC, Intel Xeon)."]}